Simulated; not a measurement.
{"material": "P6₃/mmc MoSe₂(0001) on Fm-3m CeO₂(111)", "family": "junctions of semiconductors and insulators", "design": {"substrate": "CeO2", "film": "MoSe2", "fit": 1}, "method": "One abrupt interface between two stoichiometric slabs in vacuum, at 0 K, with the film strained to the substrate. Indices are on the axes of each space group's standard setting. Each crystal was relaxed beforehand in r²SCAN+rVV10 in VASP. The learned potential PET-MAD ranked its faces and endings, and with D3 chose the arrangement, and but for magnetic metals and some other magnets set the film's thinning and inner displacements and each slab's far face, which DFT holds as they are. r²SCAN+rVV10 in our DFT code (PAW, 480 eV, dipole correction) relaxed up to 6 Å on each side of the interface, and the same atoms of each slab alone, for up to three pairs of endings. The values are those of the pair with the highest work of separation less the cost of its two cuts, which is the potential's less what the bare slabs gain in DFT. Band edges are those of the unstrained bulk crystals in HSE06, plus any spin–orbit shift from r²SCAN in VASP, lined up by the atoms' potentials in each slab's middle, and followed to the interface along any field there.", "check_against_measurements": {"summary": "The valence offsets were compared with published measurements on 103 pairs, whatever face was measured, and the conduction offsets on 40, many of them derived from measured gaps. They were 0.91 and 0.93 eV off (root mean square). Half of the valence offsets were within 0.38 eV, but 19 missed by over 1 eV, and the worst by 3.9 eV. Sorted afterwards, those with a face that is said to be made neutral by a partly filled plane, or with a warning of a field, did no better than predicting no change, and those with a gap of over 6 eV were about 1.2 eV off. The work and the dipole are unchecked. About a fifth of the library was added after this comparison: most of its magnets, ordered alloys and semimetals, every crystal of over 24 atoms, and those with Pr, Nd or a noble gas.", "properties": {"valence offset": {"bar": "missed, with a mean error in a change of 0.92 eV, against a bar of 0.35 and 1.76 for predicting no change", "least_change_taken_as_resolved": "0.95 eV"}, "conduction offset": {"bar": "missed, with a mean error in a change of 0.70 eV, against a bar of 0.35 and 1.42 for predicting no change", "least_change_taken_as_resolved": "0.95 eV"}}}, "warnings": ["Nothing tests how far the two crystals would react in time, or whether this interface could be grown. Other faces, endings or oxygen contents can give very different values."], "substrate": {"formula": "CeO2", "space_group": "Fm-3m", "lattice_lengths_A": [5.422, 5.422, 5.422], "face": "(111)", "cells_in_the_ending": 1, "outer_planes_before_relaxing": "O, Ce at 0.8 Å, O at 1.6 Å", "on_the_relaxed_bare_face": "each element's outermost atom lies at a depth of 0.0 Å for O and 0.8 Å for Ce", "hse06_gap_eV": 3.48, "r2scan_rvv10_gap_without_spin_orbit_coupling_eV": 2.23, "spin_orbit_coupling_included": true, "bare_ionisation_energy_eV": 7.22, "bare_electron_affinity_eV": 3.74}, "film": {"formula": "MoSe2", "space_group": "P6_3/mmc", "lattice_lengths_A": [3.31, 3.31, 13.126], "face": "(0001)", "cells_in_the_ending": 1, "outer_planes_before_relaxing": "Se, Mo at 1.7 Å", "on_the_relaxed_bare_face": "each element's outermost atom lies at a depth of 0.0 Å for Se and 1.7 Å for Mo", "note": "The lattice lengths are the unstrained crystal's, and the bare levels the strained film's.", "hse06_gap_eV": 1.4, "r2scan_rvv10_gap_without_spin_orbit_coupling_eV": 1.0, "spin_orbit_coupling_included": true, "bare_ionisation_energy_eV": 5.41, "bare_electron_affinity_eV": 4.01}, "fit": "4 cells of MoSe₂(0001) on 3 of CeO₂(111), with [2-1-10] along [1-21], in 38.2 Å² and 102 atoms; the film is strained by +0.3% and +0.3% in the plane and +0.1% along its normal", "values": {"valence_offset_eV": 1.79, "conduction_offset_eV": -0.28, "work_of_separation_J_per_m2": 0.37, "shortest_distance_across_A": 3.07, "interface_dipole_eV": -0.02, "alignment": "straddling (type I), with the lower conduction edge in MoSe₂ and the higher valence edge in MoSe₂"}, "standard_errors": {}, "definitions": {"valence_offset_eV": "The film's valence edge less the substrate's.", "conduction_offset_eV": "The film's conduction edge less the substrate's.", "work_of_separation_J_per_m2": "The energy to part the interface into two relaxed slabs, with the film still strained.", "shortest_distance_across_A": "The shortest distance between an atom of the substrate and one of the film.", "interface_dipole_eV": "How far joining raises the film's levels against the substrate's, from where a common vacuum level puts them."}, "search": ["the learned potential PET-MAD, with D3's dispersion, relaxed 32 placings, and has a work of separation of 0.52 J/m² for this one", "CeO₂ ends, before relaxing and in one cell of its face, in O, Ce at 0.8 Å, O at 1.6 Å", "MoSe₂ ends, before relaxing and in one cell of its face, in Se, Mo at 1.7 Å"], "other_endings": [], "bonding": "shortest distance across 3.07 Å (Se–O, the film's atom first); contacts within 1.17 times their covalent radii and 0.7 Å of both atoms' shortest: Se–Ce 2.6 per nm² at 3.78 Å", "structure": {"cell_A": [[0.0, 6.641, 0.0], [-5.751, -3.32, 0.0], [0.0, 0.0, 56.0]], "symbols": "O Ce O O Ce O O Ce O O Ce O O Ce O O Ce O O Ce O O Ce O O Ce O O Ce O O Ce O O Ce O O Ce O O Ce O O Ce O O Ce O O Ce O O Ce O Se Mo Se Se Mo Se Se Mo Se Se Mo Se Se Mo Se Se Mo Se Se Mo Se Se Mo Se Se Mo Se Se Mo Se Se Mo Se Se Mo Se Se Mo Se Se Mo Se Se Mo Se Se Mo Se", "substrate_atoms": 54, "positions_from_the_learned_potential_A": [[-3.83, 0.0, 6.5], [-1.92, 1.11, 7.26], [-3.83, 2.21, 8.06], [-1.92, 1.11, 9.58], [-3.84, 2.22, 10.37], [-3.83, -0.0, 11.15], [-3.83, 2.21, 12.71], [-3.83, 0.0, 13.49], [-1.92, 1.11, 14.27], [-3.83, 0.0, 15.84], [-1.92, 1.11, 16.62], [-3.83, 2.21, 17.41], [-1.92, 1.11, 18.96], [-3.83, 2.21, 19.74], [-3.84, -0.0, 20.53], [-3.83, 2.22, 22.03], [-3.84, 0.01, 22.86], [-1.96, 1.14, 23.61], [-5.75, 3.32, 6.5], [-3.83, 4.43, 7.26], [-5.75, -1.11, 8.06], [-3.83, -2.21, 9.58], [-0.0, 2.22, 10.37], [-5.75, 3.32, 11.15], [0.0, 2.21, 12.71], [-0.0, 0.0, 13.49], [-3.83, 4.43, 14.27], [-0.0, 0.0, 15.84], [-3.83, -2.21, 16.62], [0.0, 2.21, 17.41], [-3.83, 4.43, 18.96], [-0.0, 2.22, 19.74], [-0.01, 0.0, 20.53], [-0.0, 2.21, 22.07], [-5.74, 3.32, 22.85], [-3.85, 4.38, 23.61], [-1.91, 3.32, 6.5], [-5.75, 1.11, 7.26], [-1.92, 5.54, 8.06], [-5.75, 1.11, 9.58], [-1.92, -1.1, 10.37], [-1.92, 3.32, 11.15], [-1.92, 5.53, 12.71], [-1.92, 3.32, 13.49], [-5.75, 1.11, 14.27], [-1.92, 3.32, 15.84], [0.0, 4.43, 16.62], [-1.92, 5.53, 17.41], [-0.0, 4.43, 18.96], [-1.92, -1.11, 19.75], [-1.91, 3.32, 20.53], [-1.92, -1.11, 22.08], [-1.94, 3.31, 22.86], [-5.7, 1.13, 23.59], [-2.69, 0.71, 49.5], [-3.65, 2.37, 47.85], [-2.69, 0.71, 46.2], [-3.65, 2.37, 42.92], [-2.69, 0.71, 41.27], [-3.65, 2.37, 39.61], [-2.69, 0.71, 36.35], [-3.65, 2.37, 34.69], [-2.69, 0.71, 33.04], [-3.63, 2.36, 29.8], [-2.67, 0.71, 28.14], [-3.63, 2.36, 26.5], [-2.69, 4.03, 49.5], [-3.65, -0.95, 47.85], [-2.69, 4.03, 46.2], [-3.65, -0.95, 42.92], [-2.69, 4.03, 41.27], [-3.65, -0.95, 39.61], [-2.69, 4.03, 36.35], [-3.65, -0.95, 34.69], [-2.69, 4.03, 33.04], [-3.63, -0.95, 29.79], [-2.68, 4.02, 28.15], [-3.63, -0.94, 26.49], [-5.57, -0.95, 49.5], [-0.77, 4.03, 47.85], [-5.57, -0.95, 46.2], [-0.77, 4.03, 42.92], [-5.57, -0.95, 41.27], [-0.77, 4.03, 39.61], [-5.57, -0.95, 36.35], [-0.77, 4.03, 34.69], [-5.57, -0.95, 33.04], [-0.76, 4.02, 29.79], [-5.55, -0.96, 28.15], [-0.77, 4.02, 26.51], [-5.57, 2.37, 49.5], [-0.77, 0.71, 47.85], [-5.57, 2.37, 46.2], [-0.77, 0.71, 42.92], [-5.57, 2.37, 41.27], [-0.77, 0.71, 39.61], [-5.57, 2.37, 36.35], [-0.77, 0.71, 34.69], [-5.57, 2.37, 33.04], [-0.75, 0.7, 29.79], [-5.55, 2.36, 28.15], [-0.74, 0.7, 26.5]], "relaxed_positions_A": [[-3.83, 0.0, 6.5], [-1.92, 1.11, 7.26], [-3.83, 2.21, 8.06], [-1.92, 1.11, 9.58], [-3.84, 2.22, 10.37], [-3.83, -0.0, 11.15], [-3.83, 2.21, 12.71], [-3.83, 0.0, 13.49], [-1.92, 1.11, 14.27], [-3.83, 0.0, 15.84], [-1.92, 1.11, 16.62], [-3.83, 2.21, 17.41], [-1.92, 1.11, 18.97], [-3.83, 2.21, 19.75], [-3.83, -0.0, 20.55], [-3.83, 2.22, 22.05], [-3.83, 0.01, 22.86], [-1.94, 1.12, 23.61], [-5.75, 3.32, 6.5], [-3.83, 4.43, 7.26], [-5.75, -1.11, 8.06], [-3.83, -2.21, 9.58], [-0.0, 2.22, 10.37], [-5.75, 3.32, 11.15], [0.0, 2.21, 12.71], [0.0, 0.0, 13.49], [-3.83, 4.43, 14.27], [0.0, 0.0, 15.84], [-3.83, -2.21, 16.62], [0.0, 2.21, 17.41], [-3.83, 4.43, 18.97], [0.0, 2.21, 19.76], [-0.0, 0.0, 20.55], [-0.0, 2.21, 22.08], [-5.74, 3.32, 22.86], [-3.84, 4.4, 23.61], [-1.91, 3.32, 6.5], [-5.75, 1.11, 7.26], [-1.92, 5.54, 8.06], [-5.75, 1.11, 9.58], [-1.92, -1.1, 10.37], [-1.92, 3.32, 11.15], [-1.92, 5.53, 12.71], [-1.92, 3.32, 13.49], [-5.75, 1.11, 14.27], [-1.92, 3.32, 15.84], [0.0, 4.43, 16.62], [-1.92, 5.53, 17.41], [0.0, 4.43, 18.97], [-1.92, -1.11, 19.76], [-1.91, 3.32, 20.55], [-1.92, -1.11, 22.08], [-1.92, 3.32, 22.86], [-5.72, 1.13, 23.6], [-2.68, 0.7, 49.51], [-3.64, 2.36, 47.86], [-2.68, 0.7, 46.21], [-3.64, 2.36, 42.93], [-2.68, 0.7, 41.28], [-3.64, 2.36, 39.62], [-2.68, 0.7, 36.36], [-3.64, 2.36, 34.7], [-2.68, 0.7, 33.05], [-3.65, 2.35, 29.82], [-2.68, 0.7, 28.17], [-3.65, 2.35, 26.51], [-2.68, 4.02, 49.51], [-3.64, -0.96, 47.86], [-2.68, 4.02, 46.21], [-3.64, -0.96, 42.93], [-2.68, 4.02, 41.28], [-3.64, -0.96, 39.62], [-2.68, 4.02, 36.36], [-3.64, -0.96, 34.7], [-2.68, 4.02, 33.05], [-3.65, -0.96, 29.82], [-2.7, 4.02, 28.17], [-3.64, -0.94, 26.52], [-5.56, -0.96, 49.51], [-0.76, 4.02, 47.86], [-5.56, -0.96, 46.21], [-0.76, 4.02, 42.93], [-5.56, -0.96, 41.28], [-0.76, 4.02, 39.62], [-5.56, -0.96, 36.36], [-0.76, 4.02, 34.7], [-5.56, -0.96, 33.05], [-0.78, 4.01, 29.82], [-5.56, -0.97, 28.17], [-0.79, 4.0, 26.53], [-5.56, 2.36, 49.51], [-0.76, 0.7, 47.86], [-5.56, 2.36, 46.21], [-0.76, 0.7, 42.93], [-5.56, 2.36, 41.28], [-0.76, 0.7, 39.62], [-5.56, 2.36, 36.36], [-0.76, 0.7, 34.7], [-5.56, 2.36, 33.05], [-0.76, 0.69, 29.82], [-5.56, 2.34, 28.17], [-0.75, 0.68, 26.52]], "largest_force_eV_per_A": 0.01}, "run_times": ["structure search with the learned potential PET-MAD and D3 (102 atoms): 205 s on 16 vCPUs (AMD EPYC).", "r²SCAN+rVV10 potentials and edges of a bulk crystal in our DFT code (3 atoms): 14 s on 16 vCPUs (AMD EPYC).", "HSE06 band edges of a bulk crystal in our DFT code (3 atoms): 74 s on 16 vCPUs (AMD EPYC).", "r²SCAN+rVV10 potentials and edges of a bulk crystal in our DFT code (6 atoms): 5 s on 16 vCPUs (AMD EPYC).", "HSE06 band edges of a bulk crystal in our DFT code (6 atoms): 9 s on 16 vCPUs (AMD EPYC).", "r²SCAN+rVV10 relaxation of a slab in our DFT code, 3 runs (54 to 102 atoms): 330 to 5,639 s each on 16 vCPUs (AMD EPYC, Intel Xeon).", "r²SCAN+rVV10 single point of a slab in our DFT code, 2 runs (54 to 102 atoms): 126 to 2,653 s each on 16 vCPUs (AMD EPYC, Intel Xeon).", "r²SCAN+rVV10 relaxation of a slab in our DFT code (48 atoms): 65 s on 16 vCPUs (AMD EPYC).", "r²SCAN+rVV10 single point of a slab in our DFT code (48 atoms): 25 s on 16 vCPUs (AMD EPYC)."]}